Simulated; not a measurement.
{"series": "Pairs of Cu on a site of Ga with a defect between the sites in zinc-blende GaAs, at the charge -1", "what_changes": "the partner", "about": "These values are gathered from the members' own records, and the series may have further members that aren't given here. A pair of members is compared in the methods that have both. The methods disagree on it if two put it in opposite orders, each by more than any stated margin, and it's otherwise too close to tell if one is within that margin. Signs are counted likewise. A percentage is null where the mean size is within the margin. Agreement between methods doesn't show that they're right.", "quantities": [{"quantity": "the relaxation volume with the Fermi level tied to the valence band's edge, in Å³", "methods_and_checks": ["Plane-wave PAW DFT, from supercells' stresses, with each method on its own lattice. Against measurements, and as a share of their mean size, HSE06 missed the volumes of 12 dopants in Si, Ge, GaAs and diamond by 20% on average, the pressure shifts of 16 levels in Si, Ge, GaAs and InP by 19%, and the traceless dipoles of 6 defects in Si and diamond by 26%, with every clear sign right. Most of those levels' shifts are largely the band's own. No other host was checked, and so no oxide or nitride."], "members": [{"member": "an interstitial H", "HSE06": 5.9, "DD-r²SCAN": 5.0, "r²SCAN": 4.7}, {"member": "an interstitial Li", "HSE06": 1.5, "DD-r²SCAN": 1.3, "r²SCAN": 1.0}], "agreement": {"margin": 0.7, "all methods": {"on_each_member's_sign": {"agree": 2, "disagree": 0}, "on_each_pair's_order": {"agree": 1, "disagree": 0}}, "DD-r²SCAN against HSE06": {"on_each_member's_sign": {"agree": 2, "disagree": 0}, "on_each_pair's_order": {"agree": 1, "disagree": 0}, "mean_difference": -0.55, "mean_absolute_difference_as_percent_of_the_mean_size": 14.9, "mean_absolute_difference_in_changes_between_members_as_percent_of_their_mean_size": 15.9}, "r²SCAN against HSE06": {"on_each_member's_sign": {"agree": 2, "disagree": 0}, "on_each_pair's_order": {"agree": 1, "disagree": 0}, "mean_difference": -0.85, "mean_absolute_difference_as_percent_of_the_mean_size": 23.0, "mean_absolute_difference_in_changes_between_members_as_percent_of_their_mean_size": 15.9}}}]}